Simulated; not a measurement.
{"formula": "Sc5AlSb2", "space_group": "I4/mcm", "property": "magnetic ordering temperature, exchange couplings and magnons", "method": {"name": "r²SCAN linear response, with a classical Monte Carlo", "program": "The DFT code and UppASD 6.0.2"}, "notes": ["The spins are turned slightly, with all the electrons free to relax, and the energy is mapped on E = −Σ J e·e over pairs of unit vectors, so a positive J favours parallel spins.", "The Curie–Weiss temperature is much rougher than an ordering temperature, and can have the wrong sign where couplings compete.", "A coupling's neighbours are the number of such pairs that an atom of its first site has, on average.", "An element's sites are numbered as they come in the structure.", "The values leave out spin–orbit coupling.", "The remaining notes are on the crystal's structure and ground state.", "r²SCAN can give a metal moments that are too large, or that the real one lacks, and can choose the wrong order."], "caution": "Some of these results are doubtful; see the notes after them.", "structure": {"cell": {"a": 11.205, "c": 5.677}, "sites": [["Sc", "4b", 0, 0.5, 0.25], ["Sc", "16k", 0.0781, 0.2148, 0], ["Al", "4a", 0, 0, 0.25], ["Sb", "8h", 0.161, 0.661, 0]], "relaxed_in": "r²SCAN", "starting_structure": "a guess, made by putting other elements into another crystal's structure, and relaxing or resizing it with learned potentials"}, "values": {"curie_temperature_K": 345, "mean_field_temperature_K": 564, "curie_weiss_temperature_K": 534, "model_keeps_the_order": true, "magnon_bandwidth_meV": 866, "spin_wave_stiffness_meV_Å2": 505, "exchange_stiffness_pJ_per_m": 4.4, "mean_spins_with_what_they_induce_μB": {"Sc1": 0.83, "Sc2": 0.75}, "chief_couplings": [{"pair": "Sc1–Sc1", "distance_Å": 2.84, "neighbours": 2, "J_meV": 74.6}, {"pair": "Sc1–Sc1", "distance_Å": 5.68, "neighbours": 2, "J_meV": -12.4}, {"pair": "Sc2–Sc2", "distance_Å": 3.28, "neighbours": 1, "J_meV": 41.2}, {"pair": "Sc2–Sc2", "distance_Å": 3.33, "neighbours": 2, "J_meV": 14.1}, {"pair": "Sc2–Sc2", "distance_Å": 3.57, "neighbours": 2, "J_meV": 6.6}, {"pair": "Sc2–Sc2", "distance_Å": 3.62, "neighbours": 2, "J_meV": 6.9}, {"pair": "Sc1–Sc2", "distance_Å": 3.6, "neighbours": 8, "J_meV": 4.0}]}, "ground_state": {"method": "r²SCAN", "program": "dft", "energy_above_hull_meV_per_atom": 0, "magnetic_order": "ferromagnetic"}, "notes_on_the_results": {"notes": ["In this calculation it is a metal. The moment on Sb (0.16 μB) counts as induced, and not as a spin. Induced moments are by Hirshfeld's partitioning.", "All of one atom's couplings add up to: Sc1 +176, Sc2 +127 meV. The model fades them out between 12 and 24 Å, and each sum is of the faded ones, though the chief couplings are given whole.", "In the model this order is stable against every small turn, so no spiral, canting or other order lies lower.", "Moments this small change their size as they turn, which the model leaves out, so the temperatures may be wrong by a factor of two or more.", "The magnons are from linear spin-wave theory without anisotropy. Their stiffness is the geometric mean of three principal values that run from 390 to 860 meV Å². The higher magnons would be broadened by the electrons' spin flips. The model holds these small moments at a fixed size, so its magnons may be far off.", "The response is on a k-mesh of 360 points, with a smearing of 0.1 eV.", "A metal's distant couplings converge slowly. In our test on 142 metals of up to 16 atoms, by the force theorem, a k-mesh 1.5 times as fine, with the couplings faded out by 36 Å, changed the mean-field temperature by a median 1%. It changed those stiffnesses and magnon speeds that we would give as values by a median 3%, and one in ten by over 14%, and it reversed the order's stability against small turns in 9 of the metals."]}, "run_times": {"this_property": ["r²SCAN single point (16 atoms, 45 k-points, spin-polarised, light settings): 16 s on 4 vCPUs (AMD EPYC).", "r²SCAN single point with exchange couplings (16 atoms, 360 k-points, spin-polarised): 13 min on 16 vCPUs (Intel Xeon).", "UppASD, classical Heisenberg Monte Carlo temperature scan with the model's ground state and spin waves (10 spins and 8,172 couplings per cell, supercells of some thousands of spins): 5.3 min on 4 vCPUs (AMD EPYC).", "Together these used 3.8 vCPU-hours."]}}